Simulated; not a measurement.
{"formula": "FrLiS", "space_group": "P4/nmm", "property": "Bader charges", "method": {"name": "r²SCAN+rVV10, with Bader's analysis of the density", "program": "our DFT code", "known_error": "In our tests on over 100 crystals, our DFT code's and VASP's mean charges of an element differed by 0.01 e in the median, and by about 0.3 e at most, in perchlorates, where our DFT code's match a calculation with all the electrons."}, "notes": ["A Bader charge is not an oxidation state: in a salt it's usually smaller, and in an alloy it also counts how the atoms share the space.", "Our own script averages the atoms' charges, and gives any maximum of the density on a bond between two like atoms of a non-metal or metalloid to those atoms.", "The values leave out spin–orbit coupling.", "The remaining notes are on the crystal's structure and ground state.", "Nearly all the compounds of Fr from which the hull is built are copies of like elements' compounds, so a missing competing phase is likelier than usual.", "The gap in r²SCAN+rVV10 is typically 20 to 30% too narrow, by our tests."], "structure": {"origin_choice": 2, "cell": {"a": 4.443, "c": 8.149}, "sites": [["Fr", "2c", 0.25, 0.25, 0.3374], ["Li", "2a", 0.75, 0.25, 0], ["S", "2c", 0.25, 0.25, 0.8484]], "relaxed_in": "r²SCAN+rVV10", "starting_structure": "a guess, made by putting other elements into another crystal's structure, with its cell estimated from like compounds, by learned potentials and a fit to DFT's volumes"}, "values": {"mean_charges_e": {"Fr": 0.73, "Li": 0.88, "S": -1.61}, "mean_basin_volumes_Å3": {"Fr": 39.7, "Li": 3.7, "S": 37.0}}, "ground_state": {"method": "r²SCAN+rVV10", "program": "our DFT code", "energy_above_hull_meV_per_atom": 0, "magnetic_order": "none"}, "run_times": {"this_property": ["Our DFT code, r²SCAN+rVV10 single point with Bader charges (6 atoms, 216 k-points): 14 s on 4 vCPUs (Intel Xeon)."]}}